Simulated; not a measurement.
{"formula": "CdBO2(OH)", "space_group": "P2_1/c", "property": "effective masses", "method": {"name": "r²SCAN without spin–orbit coupling or phonons, as the bare bands' conductivity masses, averaged over each edge's carriers at 300 K", "program": "The DFT code and BoltzTraP2 26.3.1", "known_error": "In our tests against HSE06 with spin–orbit coupling, r²SCAN's mean masses were 8% off for the electrons of 12 semiconductors and 13% off for the holes of nine, which were mostly too light."}, "notes": ["A carrier's mass is the harmonic mean over directions.", "The distance to the next band is the least at one k-point, among the states within 0.1 eV of the edge.", "Coordinates of k are in the reciprocal axes of the conventional cell.", "The remaining notes are on the crystal's structure and ground state.", "The gap in r²SCAN is typically 20 to 30% too narrow, by our tests."], "values": {"electron_mass_mₑ": 0.45, "electron_masses_by_direction_mₑ": {"at 10° from a": 0.43, "along b": 0.45, "at 10° from the normal to the ab plane": 0.48}, "electron_density_of_states_mass_mₑ": 0.45, "effective_density_of_conduction_states_at_300_K_per_cm3": 7.5e+18, "conduction_bottom_at": "Γ", "distance_to_the_next_conduction_band_eV": 1.78, "hole_mass_mₑ": 2.1, "hole_masses_by_direction_mₑ": {"at 20° from [101]": 1.4, "along b": 1.6, "at 24° from a": 17}, "hole_density_of_states_mass_mₑ": 3.1, "effective_density_of_valence_states_at_300_K_per_cm3": 1.4e+20, "valence_top_at": "zone-boundary point k = (0.5, 0, 0)", "distance_to_the_next_valence_band_eV": 0.06}, "structure": {"cell": {"a": 3.414, "b": 9.382, "c": 8.091, "beta": 110.63}, "sites": [["Cd", "4e", 0.0746, 0.0032, 0.2931], ["H", "4e", 0.2181, 0.7393, 0.6565], ["B", "4e", 0.2762, 0.2313, 0.0671], ["O", "4e", 0.0273, 0.6658, 0.5775], ["O", "4e", 0.3086, 0.1231, 0.5673], ["O", "4e", 0.4967, 0.6482, 0.2941]], "relaxed_in": "r²SCAN", "starting_structure": "a guess, made by putting other elements into another crystal's structure, and relaxing or resizing it with learned potentials"}, "ground_state": {"method": "r²SCAN", "program": "dft", "energy_above_hull_meV_per_atom": 0, "magnetic_order": "none"}, "run_times": {"this_property": ["r²SCAN single point with band energies, 6 runs (24 atoms, 48 k-points): from 7 s (bands at 29 k-points) to 19 s (bands at 257 k-points) on 16 vCPUs (AMD EPYC), summing to 77 s.", "BoltzTraP2, band interpolation and Boltzmann transport (24 atoms, 5 bands, 615 irreducible k-points): 25 s on 4 vCPUs (AMD EPYC).", "Together these used 22 vCPU-minutes."]}}